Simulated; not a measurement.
{"formula": "CsBa2Cr2H11", "space_group": "I4/mmm", "property": "altermagnetism and spin splitting", "method": {"name": "r²SCAN", "program": "dft", "known_error": "Its classing of a given order agreed with a second analysis for all 137 antiferromagnets in our tests, so it is as sure as the calculated order and structure."}, "notes": ["The remaining notes are on the crystal's structure and ground state.", "r²SCAN can choose the wrong magnetic order, or give one to a crystal that really has none."], "caution": "The crystal's structure or ground state is in some doubt; see the notes after the results.", "values": {"is_altermagnet": false, "largest_spin_moment_within_a_sphere_μB": 2.14}, "structure": {"cell": {"a": 5.934, "c": 14.252}, "sites": [["Cs", "2a", 0, 0, 0], ["Ba", "4d", 0, 0.5, 0.25], ["Cr", "4e", 0, 0, 0.3784], ["H", "2b", 0, 0, 0.5], ["H", "4e", 0, 0, 0.2565], ["H", "16m", 0.2058, 0.2058, 0.3689]], "relaxed_in": "r²SCAN", "starting_structure": "a guess, made by putting other elements into another crystal's structure, and relaxing or resizing it with learned potentials"}, "ground_state": {"method": "r²SCAN", "program": "dft", "energy_above_hull_meV_per_atom": 0, "magnetic_order": "antiferromagnetic"}, "notes_on_the_results": {"notes": ["In the calculated order, spins are opposed in all of the Cr–Cr pairs at 3.46 Å. The real crystal's pattern can be another.", "It isn't an altermagnet, since an inversion takes one spin's atoms to the other's, which makes the two spins' bands the same at every k-point. None of the orders that were searched is one.", "The remaining notes are on the crystal's structure and ground state.", "Without a U, the gap in r²SCAN of a compound with moments on an open d shell can be several times too narrow."]}}